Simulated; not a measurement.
{"material": "Pm-3m FeCo(110) on R-3c IrF₃(10-14)", "family": "metals on semiconductors and insulators", "design": {"substrate": "IrF3", "film": "FeCo", "fit": 1}, "method": "One abrupt interface between two stoichiometric slabs in vacuum, at 0 K, with the film strained to the substrate. Indices are on the axes of each space group's standard setting. Each crystal was relaxed beforehand in r²SCAN+rVV10 in VASP. The learned potential PET-MAD ranked its faces and endings, and with D3 chose the arrangement, and but for magnetic metals and some other magnets set the film's thinning and inner displacements and each slab's far face, which DFT holds as they are. r²SCAN+rVV10 in our DFT code (PAW, 480 eV, dipole correction) relaxed up to 6 Å on each side of the interface, and the same atoms of each slab alone, for up to three pairs of endings. The values are those of the pair with the highest work of separation less the cost of its two cuts, which is the potential's less what the bare slabs gain in DFT. Band edges are those of the unstrained bulk crystals in HSE06, plus any spin–orbit shift from r²SCAN in VASP, lined up by the atoms' potentials in each slab's middle, and followed to the interface along any field there.", "check_against_measurements": {"summary": "The barriers were compared with published measurements on 249 pairs, whatever face was measured and with a pair's two barriers related by its measured gap, and were 0.45 eV off for electrons and 0.53 for holes (root mean square), with the largest misses on wide gaps. Their differences between two substrates under one metal beat predicting none, though for electrons only narrowly without the gaps of over 5 eV, but those between two metals on one substrate didn't: they were 0.44 eV off against 0.38, though 70% of those measured at 0.2 eV or more had the right sign. The works were compared with those of 62 pairs, mostly from liquid drops on ceramics or glass and then raised by 28% (the median by which the solid metals' calculated surface energies exceed their liquids' measured surface tensions), and were 0.76 J/m² too high on average, most of all on nitrides, SiC and diamond, and their differences were worse than predicting none (1.04 against 0.54 J/m²). The dipole is unchecked. Where two metals' barriers were calculated to differ by 0.65 eV or more, the measured difference was typically a third of that, so a ranking of metals is the calculation's, and may not hold in real contacts. The 25 electron barriers that were calculated at 0.6 eV or less, with 1.5 eV or more for holes, were 0.5 eV too low on average. About a fifth of the library was added after this comparison: most of its magnets, ordered alloys and semimetals, every crystal of over 24 atoms, and those with Pr, Nd or a noble gas. Eleven electron barriers with those metals, seven of them Cr's, were then 0.77 eV off, or 0.43 without Cr on BN, which was 2.2 eV too low. Three more were stopped unfinished.", "properties": {"electron barrier": {"bar": "missed, with an error in a change of substrate of 0.63 eV, against a bar of 0.40 and 1.31 for predicting no change", "least_change_taken_as_resolved": "0.65 eV"}, "hole barrier": {"bar": "missed, with an error in a change of substrate of 0.80 eV, against a bar of 0.40 and 1.71 for predicting no change", "least_change_taken_as_resolved": "0.8 eV"}}, "failed": {"a barrier's change between two metals on one substrate": "an error of 0.44 eV, against a bar of 0.40 and 0.38 for predicting no change", "work of separation": "an error in a change of 1.04 J/m², against a bar of 0.45 and 0.54 for predicting no change"}}, "known_limit": "Against measurements of liquid metals on crystals with a gap, this method's works of separation did worse than predicting no change. They are those of ideal, clean faces, and can be many times the measured ones, above all on diamond, SiC and nitrides. Our DFT code often warns that a k-mesh, which is shifted off Γ, lacks the crystal's symmetry. For 107 bulk crystals with that warning, the HSE06 gaps were within 0.1 eV of VASP's. Its effect on the slabs is untested.", "warnings": ["Nothing tests how far the two crystals would react in time, or whether this interface could be grown. Other faces, endings or oxygen contents can give very different values."], "caution": "Some of these results are doubtful; see the notes after them.", "substrate": {"formula": "IrF3", "space_group": "R-3c", "lattice_lengths_A": [4.888, 4.888, 13.604], "face": "(10-14)", "cells_in_the_ending": 1, "outer_planes_before_relaxing": "F, F at 0.9 Å, Ir₂F₂ at 1.8 Å, F₂ at 2.7 Å (the cut goes through a plane of F₂, and leaves it partly filled, with F)", "on_the_relaxed_bare_face": "each element's outermost atom lies at a depth of 0.0 Å for F and 1.2 Å for Ir", "hse06_gap_eV": 3.23, "r2scan_rvv10_gap_without_spin_orbit_coupling_eV": 1.74, "spin_orbit_coupling_included": true, "bare_ionisation_energy_eV": 7.95, "bare_electron_affinity_eV": 4.72}, "film": {"formula": "FeCo", "space_group": "Pm-3m", "lattice_lengths_A": [2.828, 2.828, 2.828], "face": "(110)", "cells_in_the_ending": 1, "outer_planes_before_relaxing": "FeCo, FeCo at 2.0 Å", "on_the_relaxed_bare_face": "each element's outermost atom lies at a depth of 0.0 Å for Fe and 0.0 Å for Co", "note": "The lattice lengths are the unstrained crystal's, and the bare levels the strained film's.", "bare_work_function_eV": 4.95}, "fit": "3 cells of FeCo(110) on 1 of IrF₃(10-14), with [1-11] along [1-210], in 35.4 Å² and 92 atoms; the film is strained by +4.5% and −0.2% in the plane and −2.4% along its normal", "values": {"electron_barrier_eV": 2.43, "hole_barrier_eV": 0.8, "work_of_separation_J_per_m2": 3.34, "shortest_distance_across_A": 1.96, "interface_dipole_eV": -2.21}, "standard_errors": {"work_of_separation_J_per_m2": 0.1, "electron_barrier_eV": 0.11, "hole_barrier_eV": 0.11, "interface_dipole_eV": 0.1, "shortest_distance_across_A": 0.03}, "definitions": {"electron_barrier_eV": "The substrate's conduction edge less the Fermi level.", "hole_barrier_eV": "The Fermi level less the substrate's valence edge.", "work_of_separation_J_per_m2": "The energy to part the interface into two relaxed slabs, with the film still strained.", "shortest_distance_across_A": "The shortest distance between an atom of the substrate and one of the film.", "interface_dipole_eV": "How far joining raises the film's levels against the substrate's, from where a common vacuum level puts them.", "standard_errors": "Rough allowances for tied endings, a field in a slab, charge in r²SCAN's bands or a semimetal's gap on the k-mesh. They aren't statistical, and leave out the method's own error."}, "search": ["the learned potential PET-MAD, with D3's dispersion, relaxed 32 placings of 3 pairs of endings, and has a work of separation of 3.76 J/m² for this one", "IrF₃ ends, before relaxing and in one cell of its face, in F, F at 0.9 Å, Ir₂F₂ at 1.8 Å, F₂ at 2.7 Å (the cut goes through a plane of F₂, and leaves it partly filled, with F)", "FeCo ends, before relaxing and in one cell of its face, in FeCo, FeCo at 2.0 Å", "the potential has no spin, and was given Cr in place of Fe and Ni in place of Co", "in the search, ferromagnetic FeCo kept its bulk's structure throughout"], "other_endings": ["in the same DFT with IrF₃ ending in F₂, Ir₂F₂ at 0.9 Å, F₂ at 1.7 Å, F₂ at 2.7 Å, which ranks 0.03 J/m² behind: electron barrier 2.22 eV, hole barrier 1.01 eV, dipole −2.01 eV and work of separation 3.15 J/m², with a bare ionisation energy of 7.97 eV for IrF₃ and Fe–F nearest across (its joined cell's furthest atom, of F, moved 0.41 Å; less sure, for states deep in a bare slab's gap)", "in the same DFT with IrF₃ ending in F₂, Ir₂F₂ at 1.8 Å, F₂ at 2.7 Å, which ranks 0.07 J/m² behind: electron barrier 2.41 eV, hole barrier 0.82 eV, dipole −2.17 eV and work of separation 3.27 J/m², with a bare ionisation energy of 7.94 eV for IrF₃ and Co–F nearest across (its joined cell's furthest atom, of F, moved 2.64 Å; less sure, for a field in a slab, states deep in a bare slab's gap, a rearranged joined cell, a rearranged bare slab and the start of a reaction or of mixing)", "another pair of endings ties with the first, in this ranking or in the potential's alone, so its values could have come first"], "bonding": "shortest distance across 1.96 Å (Co–F, the film's atom first); contacts within 1.17 times their covalent radii and 0.7 Å of both atoms' shortest: Co–F 2.8 per nm² at 1.96 Å, Fe–F 8.5 per nm² at 1.99–2.03 Å, Co–Ir 5.7 per nm² at 2.39–2.90 Å, Fe–Ir 5.7 per nm² at 2.41–2.48 Å", "structure": {"cell_A": [[4.888, 0.0, 0.0], [0.0, 7.24, 0.0], [0.0, 0.0, 43.2]], "symbols": "F F Ir Ir F F F F F F Ir Ir F F F F F F Ir Ir F F F F F F Ir Ir F F F F F F Ir Ir F F F F F F Ir Ir F F F F F F Ir Ir F F F F Fe Co Fe Co Fe Co Fe Co Fe Co Fe Co Fe Co Fe Co Fe Co Fe Co Fe Co Fe Co Fe Co Fe Co Fe Co Fe Co Fe Co Fe Co", "substrate_atoms": 56, "positions_from_the_learned_potential_A": [[0.82, 5.05, 6.72], [3.46, 6.46, 7.41], [4.88, 5.59, 8.33], [4.85, 1.95, 8.36], [0.86, 0.14, 8.31], [3.98, 3.79, 8.28], [3.12, 1.36, 9.14], [1.61, 4.79, 9.27], [4.02, 6.08, 10.12], [0.8, 2.41, 10.13], [2.43, 1.65, 11.02], [2.43, 5.27, 11.03], [3.31, 3.46, 11.03], [1.56, 7.08, 11.02], [0.8, 4.49, 11.9], [4.08, 0.9, 11.89], [1.65, 2.02, 12.84], [3.23, 5.64, 12.84], [4.89, 4.9, 13.7], [4.89, 1.28, 13.7], [0.87, 6.71, 13.7], [4.02, 3.09, 13.7], [3.23, 0.54, 14.55], [1.65, 4.16, 14.55], [4.1, 5.32, 15.49], [0.79, 1.7, 15.49], [2.44, 0.96, 16.35], [2.44, 4.58, 16.35], [3.31, 2.77, 16.35], [1.58, 6.39, 16.35], [0.79, 3.84, 17.21], [4.1, 0.22, 17.21], [1.65, 1.38, 18.14], [3.23, 5.0, 18.14], [4.89, 4.26, 19.0], [4.89, 0.64, 19.0], [0.87, 6.07, 19.0], [4.02, 2.45, 19.0], [3.23, 7.14, 19.86], [1.65, 3.52, 19.86], [4.1, 4.68, 20.79], [0.8, 1.0, 20.79], [2.44, 0.25, 21.71], [2.46, 3.88, 21.63], [3.28, 2.06, 21.64], [1.6, 5.68, 21.66], [0.81, 3.13, 22.41], [3.94, 6.81, 22.76], [1.59, 0.56, 23.47], [3.23, 4.23, 23.45], [4.87, 3.53, 24.34], [4.89, 0.03, 24.97], [0.69, 5.38, 24.16], [4.03, 1.74, 24.14], [1.73, 2.82, 25.05], [2.68, 5.24, 25.53], [0.66, 4.91, 36.48], [4.73, 0.08, 36.48], [3.92, 6.11, 34.53], [1.47, 6.11, 34.53], [0.66, 4.91, 32.58], [4.73, 0.08, 32.58], [3.92, 6.11, 30.63], [1.47, 6.11, 30.63], [0.66, 4.91, 28.67], [4.73, 0.08, 28.67], [3.92, 6.11, 26.72], [1.47, 6.11, 26.72], [2.29, 0.08, 36.48], [1.47, 2.49, 36.48], [0.66, 1.29, 34.53], [3.1, 1.29, 34.53], [2.29, 0.08, 32.58], [1.47, 2.49, 32.58], [0.66, 1.29, 30.63], [3.1, 1.29, 30.63], [2.29, 0.08, 28.67], [1.47, 2.49, 28.67], [0.66, 1.29, 26.72], [3.1, 1.29, 26.72], [3.92, 2.49, 36.48], [3.1, 4.91, 36.48], [2.29, 3.7, 34.53], [4.73, 3.7, 34.53], [3.92, 2.49, 32.58], [3.1, 4.91, 32.58], [2.29, 3.7, 30.63], [4.73, 3.7, 30.63], [3.92, 2.49, 28.67], [3.1, 4.91, 28.67], [2.29, 3.7, 26.72], [4.73, 3.7, 26.72]], "relaxed_positions_A": [[0.82, 5.05, 6.72], [3.46, 6.46, 7.41], [4.88, 5.59, 8.33], [4.85, 1.95, 8.36], [0.86, 0.14, 8.31], [3.98, 3.79, 8.28], [3.12, 1.36, 9.14], [1.61, 4.79, 9.27], [4.02, 6.08, 10.12], [0.8, 2.41, 10.13], [2.43, 1.65, 11.02], [2.43, 5.27, 11.03], [3.31, 3.46, 11.03], [1.56, 7.08, 11.02], [0.8, 4.49, 11.9], [4.08, 0.9, 11.89], [1.65, 2.02, 12.84], [3.23, 5.64, 12.84], [4.89, 4.9, 13.7], [4.89, 1.28, 13.7], [0.87, 6.71, 13.7], [4.02, 3.09, 13.7], [3.23, 0.54, 14.55], [1.65, 4.16, 14.55], [4.1, 5.32, 15.49], [0.79, 1.7, 15.49], [2.44, 0.96, 16.35], [2.44, 4.58, 16.35], [3.31, 2.77, 16.35], [1.58, 6.39, 16.35], [0.79, 3.84, 17.21], [4.1, 0.22, 17.21], [1.65, 1.38, 18.14], [3.23, 5.0, 18.14], [4.89, 4.26, 19.0], [4.89, 0.64, 19.0], [0.87, 6.07, 19.0], [4.02, 2.45, 19.0], [3.23, 7.14, 19.86], [1.65, 3.52, 19.86], [4.09, 4.68, 20.79], [0.8, 1.04, 20.78], [2.44, 0.28, 21.68], [2.44, 3.91, 21.65], [3.28, 2.1, 21.68], [1.57, 5.72, 21.65], [0.8, 3.18, 22.47], [4.02, 6.89, 22.65], [1.65, 0.62, 23.43], [3.16, 4.31, 23.49], [4.76, 3.59, 24.44], [4.74, -0.0, 24.73], [0.56, 5.44, 24.19], [3.9, 1.78, 24.37], [1.62, 2.71, 25.06], [2.44, 5.36, 25.5], [0.57, 4.98, 36.53], [4.64, 0.16, 36.53], [3.82, 6.19, 34.58], [1.38, 6.19, 34.58], [0.57, 4.98, 32.62], [4.64, 0.16, 32.62], [3.82, 6.19, 30.65], [1.38, 6.2, 30.66], [0.57, 5.0, 28.68], [4.64, 0.17, 28.69], [3.8, 6.2, 26.69], [1.3, 6.29, 26.8], [2.19, 0.16, 36.53], [1.38, 2.57, 36.53], [0.57, 1.36, 34.58], [3.01, 1.36, 34.58], [2.19, 0.16, 32.62], [1.38, 2.57, 32.62], [0.56, 1.37, 30.65], [3.01, 1.36, 30.67], [2.2, 0.17, 28.67], [1.39, 2.58, 28.67], [0.61, 1.34, 26.68], [3.08, 1.3, 26.72], [3.82, 2.57, 36.53], [3.01, 4.98, 36.53], [2.19, 3.78, 34.58], [4.64, 3.78, 34.58], [3.82, 2.57, 32.62], [3.01, 4.98, 32.62], [2.19, 3.77, 30.66], [4.64, 3.77, 30.66], [3.82, 2.55, 28.67], [3.0, 4.97, 28.7], [2.21, 3.77, 26.68], [4.59, 3.76, 26.82]], "largest_force_eV_per_A": 0.188}, "notes_on_the_results": {"warnings": ["The slab of IrF₃ carries a field, by which its levels are put 0.22 eV higher at the interface than in its middle. The values are less sure for that.", "Alone, the slab of IrF₃ has states deep in its gap, as a face that isn't fully reconstructed does. Its bare levels, the dipole and the work may therefore be far from a real surface's, and so may the line-up where the crystals hardly bond.", "The joined cell has rearranged, moving an atom of F in IrF₃ by 2.2 Å, and another search could end elsewhere.", "The crystals have begun to react or mix, and the values include that. These atoms have lost at least half of their shortest bonds to their own crystal, and are bonded to the other: 1 F of IrF₃ (from Ir to Co).", "Alone, the slab of IrF₃ has rearranged, moving an atom of F by 2.4 Å. Its bare levels are that slab's, and the work is measured against it."]}, "run_times": ["structure search with the learned potential PET-MAD and D3 (92 atoms): 250 s on 16 vCPUs (AMD EPYC).", "r²SCAN+rVV10 potentials and edges of a bulk crystal in our DFT code (8 atoms): 5 s on 16 vCPUs (AMD EPYC).", "HSE06 band edges of a bulk crystal in our DFT code (8 atoms): 9 s on 16 vCPUs (AMD EPYC).", "r²SCAN+rVV10 relaxation of a slab in our DFT code, 8 runs (36 to 92 atoms): 130 to 3,777 s each on 16 vCPUs (Intel Xeon).", "r²SCAN+rVV10 single point of a slab in our DFT code, 3 runs (92 atoms): 577 to 791 s each on 60 vCPUs (Intel Xeon).", "r²SCAN+rVV10 single point of a slab in our DFT code, 4 runs (36 to 56 atoms): 51 to 122 s each on 16 vCPUs (AMD EPYC, Intel Xeon)."]}